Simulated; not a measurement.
{"formula": "Ni3Ga2Te2", "space_group": "R-3m", "property": "Bader charges", "method": {"name": "r²SCAN, with Bader's analysis of the density", "program": "our DFT code", "known_error": "In our tests on over 100 crystals, our DFT code's and VASP's mean charges of an element differed by 0.01 e in the median, and by about 0.3 e at most, in perchlorates, where our DFT code's match a calculation with all the electrons."}, "notes": ["A Bader charge is not an oxidation state: in a salt it's usually smaller, and in an alloy it also counts how the atoms share the space.", "Our own script averages the atoms' charges, and gives any maximum of the density on a bond between two like atoms of a non-metal or metalloid to those atoms.", "Electrons between the atoms, as in an electride, count as an atom's unless the density has a maximum there.", "The values leave out spin–orbit coupling."], "caution": "The crystal's structure or ground state is in some doubt; see the notes after the results.", "structure": {"cell": {"a": 4.924, "c": 20.271}, "sites": [["Ni", "9d", 0.5, 0, 0.5], ["Ga", "3a", 0, 0, 0], ["Ga", "3b", 0, 0, 0.5], ["Te", "6c", 0, 0, 0.2681]], "relaxed_in": "r²SCAN", "starting_structure": "a guess, made by putting other elements into a known structure and scaling its cell"}, "values": {"mean_charges_e": {"Ni": -0.09, "Ga": 0.41, "Te": -0.28}, "mean_basin_volumes_Å3": {"Ni": 13.4, "Ga": 19.3, "Te": 31.6}}, "ground_state": {"method": "r²SCAN", "program": "our DFT code", "energy_above_hull_meV_per_atom": 300, "magnetic_order": "antiferromagnetic"}, "notes_on_the_results": {"notes": ["The remaining notes are on the crystal's structure and ground state.", "The crystal's relaxation moved far from the starting structure.", "Only some starts reach its moments, and DFT often gives such a metal moments that the real one lacks, so this one's may not be real."]}, "run_times": {"this_property": ["Our DFT code, r²SCAN single point with Bader charges (14 atoms, 400 k-points, spin-polarised): 36 s on 16 vCPUs (Intel Xeon)."]}}